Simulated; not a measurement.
{"formula": "Ta4Pd3S16", "space_group": "C2/m", "property": "Bader charges", "method": {"name": "r²SCAN+rVV10, with Bader's analysis of the density", "program": "our DFT code", "known_error": "In our tests on over 100 crystals, our DFT code's and VASP's mean charges of an element differed by 0.01 e in the median, and by about 0.3 e at most, in perchlorates, where our DFT code's match a calculation with all the electrons."}, "notes": ["Sites are numbered by element in the order of the structure's list, and are given only where an element's atoms differ by 0.05 e or more.", "A Bader charge is not an oxidation state: in a salt it's usually smaller, and in an alloy it also counts how the atoms share the space.", "Our own script averages the atoms' charges, and gives any maximum of the density on a bond between two like atoms of a non-metal or metalloid to those atoms.", "Electrons between the atoms, as in an electride, count as an atom's unless the density has a maximum there.", "The values leave out spin–orbit coupling."], "caution": "The crystal's structure or ground state is in some doubt; see the notes after the results.", "values": {"mean_charges_e": {"Pd": 0.48, "Ta": 2.13, "S": -0.62}, "charges_of_unlike_sites_e": {"Pd1": 0.56, "Pd2": 0.44, "S1": -0.62, "S2": -0.67, "S3": -0.77, "S4": -0.62, "S5": -0.6, "S6": -0.94, "S7": -0.31, "S8": -0.45}, "mean_basin_volumes_Å3": {"Pd": 14.0, "Ta": 11.5, "S": 22.5}}, "structure": {"cell": {"a": 19.388, "b": 3.41, "c": 15.664, "beta": 120.19}, "sites": [["Pd", "2a", 0, 0, 0], ["Pd", "4i", 0.1638, 0, 0.7064], ["Ta", "4i", 0.2814, 0, 0.4139], ["Ta", "4i", 0.4193, 0, 0.1466], ["S", "4i", 0.0149, 0, 0.2628], ["S", "4i", 0.1176, 0, 0.9877], ["S", "4i", 0.1137, 0, 0.5292], ["S", "4i", 0.1838, 0, 0.8699], ["S", "4i", 0.2299, 0, 0.2453], ["S", "4i", 0.3146, 0, 0.5995], ["S", "4i", 0.4302, 0, 0.3144], ["S", "4i", 0.4584, 0, 0.8778]], "relaxed_in": "r²SCAN+rVV10", "starting_structure": "a guess, made by putting other elements into another crystal's structure, and relaxing or resizing it with learned potentials"}, "ground_state": {"method": "r²SCAN+rVV10", "program": "our DFT code", "energy_above_hull_meV_per_atom": 60, "magnetic_order": "none"}, "notes_on_the_results": {"notes": ["The remaining notes are on the crystal's structure and ground state.", "The ground state's bands, in r²SCAN+rVV10, touch or overlap only slightly, and that functional can close a real gap."]}, "run_times": {"this_property": ["Our DFT code, r²SCAN+rVV10 single point with Bader charges (23 atoms, 225 k-points): 35 s on 16 vCPUs (AMD EPYC)."]}}